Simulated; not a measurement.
{"what": "One Ar atom of 25 eV hits bare W(110), after adding 7.1 Cl per nm², along the normal, as an ion from a plasma would", "aimed_at": "a point 0.1 Å from the highest atom, which is Cl", "series": "Other records change one of the energy, the projectile, the angle, the aim and the surface.", "method": "Born–Oppenheimer dynamics on r²SCAN forces from plane-wave PAW DFT in VASP, at a cutoff of 400 eV, with the PAW files W_sv_GW, Cl_h and Ar_GW, the Γ point, Gaussian smearing of 0.2 eV and no dipole correction. Our script moved the atoms by velocity Verlet, with a varying time step. The slab was relaxed in r²SCAN, to forces of 0.04 eV/Å, and starts at rest, with no thermal or zero-point motion. The Ar arrives as a neutral atom with 25 eV far from the surface, and stands for an ion that has been neutralised on its way in. The atoms at the slab's back are on weak springs, with friction and a mass of at least 16 daltons, so that they take up the shock as a deep solid would. Atoms over 6.4 Å to the side of the first contact have a weaker friction, which takes up what would have spread sideways, unless the projectile has touched them or they're off their sites. Spin-polarised states are tried as atoms come loose, but only for H and for those with two or more unpaired electrons when free, and not always for fast ones, which can be taken out from 1 Å beyond a bond's length. If a trial's state is lower, and the atom or group that gains the moment is loose, that gets the difference back as motion, having been pulled back by too high a state. Otherwise the difference is lost. Whatever comes clear of the slab is taken out of the cell, and its energy is corrected for the rest of its way by calculating it and the slab apart. The run ends 60 fs after the last atom had 1 eV or was on its way out, or at a limit of time or steps. It goes on for up to 510 fs after the hardest collision while a halogen, or a projectile heavier than He, is driven in and most of the energy is potential, since it may then rebound. If a bond has changed, an atom other than H is over 2 Å from its place, or the slab has gained or lost an atom, it's then relaxed with its back held, which is a sudden quench.", "surface": "The slab was cut from the bulk crystal, with 5 atomic layers. The lowest 2 are held at the bulk's places. The modified layer is the lowest of 12,001 structures that a search on learned potentials tried, of which r²SCAN+rVV10 in our DFT code relaxed and ranked the best. It needn't be the form that a plasma leaves. For this impact it was repeated sideways, to 3 times the area. The cell is W₁₈₀Cl₁₈, over 254 Å², and 10.9 Å thick. Here only 36 atoms count as its back, and the rest are free. Before the impact, as judged by distance, 18 of the cell's 18 Cl atoms are already bonded to the host.", "known_errors": "This is one trajectory, and no yield or mean. The first collision changes smoothly with the aim and the energy, but what leaves and what damage stays can change wholly with a shift of a few tenths of an Å, as a real surface's vibrations would bring. The surface is undamaged, where one under a plasma is soon disordered. The electrons stay in their ground state, so an ion's neutralisation energy and any heating of the electrons are left out. The usual cells' sizes and frictions were tested with the learned potential NEP89 and a ZBL repulsion, on 780 impacts of Ar at 25 to 75 eV on 13 surfaces, against cells of about 800 to 1,500 atoms, which for the amorphous ones were wider but no deeper. The projectile's fate was the same in 97%, and the energy that it kept differed by a mean 0.4% of the impact's. Where either cell lost an atom off its top, both lost as many in about 70%. The counts of broken bonds differed by 28% of their mean. This sort of impact hasn't been checked against measurements.", "depths": "Depths count down from the host's top, which is the highest atom of its own elements in the slab at rest, outside any loose molecule, and are negative above that. Bonds are judged by distance.", "first_atoms_near_the_line_of_flight_in_r²SCAN": [{"atom": "Cl", "depth_Å": -1.94, "off_the_line_by_Å": 0.08, "bonded_to": "3 W", "its_shortest_bond_Å": 2.46, "Bader_charge_e": -0.6}, {"atom": "W", "depth_Å": 0.14, "off_the_line_by_Å": 1.3, "bonded_to": "10 W and 1 Cl", "its_shortest_bond_Å": 2.46, "Bader_charge_e": 0.22}, {"atom": "W", "depth_Å": 0.02, "off_the_line_by_Å": 1.75, "bonded_to": "10 W and 2 Cl", "its_shortest_bond_Å": 2.58, "Bader_charge_e": 0.3}, {"atom": "W", "depth_Å": 0.02, "off_the_line_by_Å": 1.9, "bonded_to": "10 W and 2 Cl", "its_shortest_bond_Å": 2.57, "Bader_charge_e": 0.3}], "outcome_in_r²SCAN": "The Ar is reflected, and keeps 1.68 eV (6.7% of its energy). Nothing else leaves within 459 fs. Once relaxed, atoms of the slab that have moved by over 1 Å: 3 Cl (the deepest began 1.9 Å above the host's top). The furthest move is 3.01 Å. Bonds between its remaining atoms that are broken: 7 W–Cl. New ones: 3 W–Cl (2.33 to 2.47 Å). That is only a rearrangement, within 0.2 eV of the untouched slab's energy.", "the_trajectory_in_r²SCAN": {"fs": 459, "steps": 130, "the_projectile's_greatest_depth_Å": -3.0, "its_closest_approaches_Å": {"Cl": 1.61}, "what_came_clear": [{"what": "Ar", "through": "the top", "clear_after_fs": 193, "kinetic_energy_far_away_eV": 1.68, "degrees_from_the_normal": 39, "turned_by_degrees": 141, "cost_of_the_rest_of_its_way_when_taken_out_eV": 0.01}], "greatest_kinetic_energy_of_one_of_the_slab's_atoms_eV": {"W": {"in_the_trajectory": 6.03, "from_a_head-on_collision_of_two_free_atoms": 14.66}, "Cl": {"in_the_trajectory": 13.82, "from_a_head-on_collision_of_two_free_atoms": 24.91}}, "where_the_energy_is_at_the_end_eV": {"the_motion_of_all_that_left": 1.68, "the_motion_of_all_that_stayed": 7.27, "potential_energy": 8.01, "taken_up_by_friction": 8.01, "lost_by_the_total's_error": 0.04}, "some_steps": {"columns": ["fs", "the projectile's depth, Å", "its kinetic energy, eV", "its nearest atom, Å", "the slab's kinetic energy, eV", "the potential energy, eV"], "rows": [[1.2, -5.61, 25.01, "Cl 3.67", 0.0, -0.01], [7.1, -4.96, 24.89, "Cl 3.02", 0.0, 0.09], [13.1, -4.31, 23.73, "Cl 2.38", 0.02, 1.2], [19.4, -3.67, 16.88, "Cl 1.80", 0.81, 7.26], [24.2, -3.31, 7.39, "Cl 1.61", 5.1, 12.53], [36.0, -3.01, 0.14, "Cl 2.23", 10.92, 13.88], [78.7, -3.31, 0.8, "Cl 2.56", 14.39, 9.76], [104.5, -3.82, 1.64, "Cl 3.11", 9.29, 13.99], [125.9, -4.3, 1.7, "Cl 3.71", 8.14, 14.99], [148.3, -4.81, 1.69, "Cl 3.75", 7.15, 15.61], [170.6, -5.31, 1.69, "Cl 3.88", 7.57, 14.57], [192.9, -5.81, 1.69, "Cl 4.11", 9.34, 12.28], [233.1, null, null, null, 11.84, 9.12], [440.7, null, null, null, 6.86, 8.8]]}}, "the_hardest_collision": {"about": "The step with the greatest force on the projectile, before anything had left. Its potential energy counts from the slab at rest and the projectile far away, and is a single point in each method on r²SCAN's structures. ", "fs": 24.2, "depth_Å": -3.31, "nearest_atom": "Cl", "distance_Å": 1.61, "r²SCAN_force_eV_per_Å": 31.3, "the_projectile's_kinetic_energy_eV": 7.39, "potential_energy_eV": {"r²SCAN": 12.53, "r²SCAN+rVV10": 12.37, "PBEsol": 11.7, "RPBE": 12.68}, "the_methods'_spread": "0.98 eV, which is 4% of the impact's energy"}, "afterwards": {"about": "The slab was relaxed in r²SCAN to forces of 0.06 eV/Å, which can leave a few tenths of an eV of strain. The lasting energy is that of this slab, and of each atom or group that was taken out, relaxed and at rest, over the untouched slab's and the free projectile's. The other methods' are single points on r²SCAN's structures. One k-point couples the damage to its periodic images, so each method's value includes +0.14 eV, by which a shifted 2×2 mesh changes r²SCAN's on the same structures.", "lasting_energy_eV (negative is downhill)": {"r²SCAN": 0.07, "r²SCAN+rVV10": 0.11, "PBEsol": 0.13, "RPBE": 0.03}, "methods_on_its_sign": "too near zero to tell", "starting_places_with_no_like_atom_within_1_Å": "3 Cl", "the_furthest_moves_of_over_1_Å": ["Cl from 1.83 -4.07 1.94 to 0.56 -1.39 2.42", "Cl from -1.98 4.02 1.94 to -2.74 5.59 1.84", "Cl from -0.07 -0.03 1.94 to -0.82 1.54 1.82"]}, "starting_structure": {"about": "36 atoms at and beneath the first contact, relaxed in r²SCAN. All places are in Cartesian Å, with x and y from the aim, and z from the host's top. The line of flight crosses x = y = 0 at z = 1.93.", "cell": [[-5.719, 12.132, 0.0], [-15.251, -12.132, 0.0], [0.0, 0.0, 24.9]], "atoms": ["Cl -1.98 4.02 1.94", "Cl -0.07 -0.03 1.94", "Cl 1.83 -4.07 1.94", "Cl 1.92 2.90 1.89", "Cl 3.82 -1.14 1.90", "Cl -3.62 0.27 1.89", "Cl -1.71 -3.78 1.89", "W 3.83 2.76 0.00", "W -4.75 -1.28 0.00", "W 0.91 1.50 -0.02", "W -1.90 0.18 -0.02", "W 2.81 -2.55 -0.02", "W 0.01 -3.86 -0.02", "W -2.42 -2.52 -0.10", "W -4.32 1.52 -0.10", "W 3.32 0.19 -0.12", "W 1.41 4.23 -0.11", "W 0.47 -1.21 -0.14", "W -1.44 2.83 -0.14", "W 4.75 0.83 -2.22", "W -3.83 -3.21 -2.22", "W -0.98 -1.86 -2.23", "W -3.35 -0.51 -2.23", "W -2.88 2.19 -2.23", "W -1.45 -4.55 -2.24", "W 1.89 -0.51 -2.24", "W 2.37 2.19 -2.24", "W -0.02 3.54 -2.24", "W 4.27 -1.86 -2.24", "W -0.49 0.84 -2.28", "W 1.41 -3.21 -2.28", "W 0.93 1.52 -4.47", "W -1.93 0.17 -4.47", "W 3.31 0.17 -4.49", "W 0.45 -1.17 -4.50", "W -1.46 2.87 -4.50"]}, "run_times": ["r²SCAN relaxation in VASP (198 atoms): 14,165 s on 60 vCPUs (AMD EPYC).", "single points of a free atom or molecule in VASP, in several spin states (r²SCAN) (1 atoms): 32 s on 16 vCPUs (AMD EPYC).", "a leg of a r²SCAN trajectory in VASP, 6 runs (199 atoms): 4,467 to 13,170 s each on 60 vCPUs (Intel Xeon).", "r²SCAN relaxation in VASP, after an impact (198 atoms): 9,184 s on 60 vCPUs (Intel Xeon).", "single points in VASP (r²SCAN, r²SCAN+rVV10, PBEsol, RPBE), 3 runs (198 to 199 atoms): 3,123 to 3,612 s each on 60 vCPUs (Intel Xeon).", "single points of a free atom or molecule in VASP, in several spin states (r²SCAN, r²SCAN+rVV10, PBEsol, RPBE) (1 atoms): 54 s on 16 vCPUs (AMD EPYC).", "single point in VASP (r²SCAN), 2 runs (198 atoms): 5,649 to 6,448 s each on 60 vCPUs (AMD EPYC, Intel Xeon).", "r²SCAN single point in VASP, with Bader's charges by critic2 (198 atoms): 3,176 s on 60 vCPUs (AMD EPYC)."]}